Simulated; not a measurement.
{"property": "migration barrier, by several methods", "host": "GaAs", "host_structure": "zinc-blende", "defect": "interstitial Ca", "charge": 2, "unpaired_electrons": 0, "definition": "The highest point of the lowest path that was found on which the guest can travel without end in at least one direction, counted from the defect's lowest form (a form is a relaxed local minimum), at a fixed charge and spin. As for diffusion in equilibrium, the path needn't pass through that form, though a guest that starts there has to get out of it first. The guest may take a host atom's site while that atom stays beside it (within 3.3 Å for the lowest form, unless the path has a lower one, and about 4.7 Å on the way, or 0.3 Å more in the larger cell). It leaves out the energy to form the defect, and any trapping at others. That path is r²SCAN's, for travel in all three dimensions. Only this charge was tried. It needn't be the stable one at a given Fermi level.", "in_every_method": "The structures are r²SCAN's, in fixed supercells on the host's r²SCAN lattice, and the other methods' values are at those. A method shares the doubts of those that it builds on. There is no zero-point, thermal or spin–orbit term, and the two functionals have no added dispersion term. The values are for supercells with no spin polarisation, and a state with opposite moments on two parts of the defect can be lower. A charged cell has a uniform background, and no correction, which would nearly cancel in a barrier.", "check_against_measurements": "The measured barriers were of guests and vacancies, mostly in silicon, all under 2.1 eV, and none of a halogen. RPA+ and CCSD(T) came no nearer than r²SCAN. The search can miss a lower form or path, which no later method would mend, and a measured barrier can include trapping or be along a harder direction.", "methods": [{"method": "r²SCAN", "program": "dft", "how": "Plane-wave PAW DFT, on the host's r²SCAN lattice, with the supercell fixed and all atoms free. Forms were relaxed from many starts and joined by climbing-image elastic bands, in r²SCAN at 420 eV, in 64 sites with 2×2×2 k-points. The search then went on from its low forms and hops in 216 sites with one mean-value k-point. In all it took 43 relaxations and 10 bands in r²SCAN. r²SCAN's barrier is from single points on the deciding structures, at 520 eV with 2×2×2 k-points. Those runs were made earlier, and aren't among the times below.", "known_error": "It missed 20 measured barriers in covalent semiconductors by 0.11 eV on average (at worst 0.75 too low).", "barrier_eV": 1.49}, {"method": "HSE06", "program": "dft", "how": "r²SCAN's value, plus the change from r²SCAN to HSE06 in self-consistent single points, in 64 sites at 520 eV with 2×2×2 k-points.", "known_error": "It missed 20 measured barriers in covalent semiconductors by 0.14 eV on average (at worst 0.76 too low).", "barrier_eV": 1.52}, {"method": "RPA+ on r²SCAN's orbitals", "program": "dft", "how": "r²SCAN's value, plus the change from r²SCAN to exact exchange with random-phase correlation and a local short-range correction, evaluated once on r²SCAN's orbitals. That is for the whole cell of 64 sites at 500 eV, without the cores' correlation, at the one k-point (½, ½, 0).", "known_error": "It missed 19 measured barriers in covalent semiconductors by 0.11 eV on average (at worst 0.78 too low). Another k-point moved its change by up to 0.24 eV in a test with a small gap, and by 0.03 or less in four others.", "barrier_eV": 1.53, "each_run_with_its_scf": ["33.3 minutes on 32 vCPUs, with 25 GiB", "31.0 minutes on 32 vCPUs, with 25 GiB"]}, {"method": "RPA+ on HSE06's orbitals", "program": "dft", "how": "HSE06's value, plus the change from HSE06 to exact exchange with random-phase correlation and a local short-range correction, evaluated once on HSE06's orbitals. That is for the whole cell of 64 sites at 500 eV, without the cores' correlation, at the one k-point (½, ½, 0).", "known_error": "It missed 20 measured barriers in covalent semiconductors by 0.11 eV on average (at worst 0.77 too low). Other k-points moved its change by up to 0.05 eV in five hops in Si and Ge.", "barrier_eV": 1.52, "each_run_with_its_scf": ["41.3 minutes on 32 vCPUs, with 33 GiB", "41.0 minutes on 32 vCPUs, with 32 GiB"]}, {"method": "CCSD(T) embedded in RPA+", "program": "dft", "how": "The value in RPA+ on HSE06's orbitals, plus the change when coupled cluster with singles, doubles and perturbative triples replaces it for a region around the defect, in the same cell and at the same k-point. It keeps about 8 to 11 virtual natural orbitals for each occupied one, with an MP2 correction for more. The rest of the crystal stays in RPA+.", "known_error": "It missed 20 measured barriers in covalent semiconductors by 0.11 eV on average (at worst 0.73 too low). A larger region or more virtual orbitals moved it by up to 0.03 eV in five simple closed-shell hops.", "why_null": "It wasn't run, since a region of whole shells, with all the nearest neighbours of the atoms that change, would have over about 48 occupied orbitals, the limit that was set for these machines' memory.", "barrier_eV": null}], "structures": {"about": "r²SCAN's places in the smaller cell, in Å, of the atoms near the change, at the minimum and then at the saddle, where like atoms are paired by nearness. The saddle needn't lie beside the minimum, so the arrows needn't show a single hop, and an atom's periodic image may be nearer to the guest than the place that is shown.", "unit_cell_ang": [[5.667, 0.0, 0.0], [0.0, 5.667, 0.0], [0.0, 0.0, 5.667]], "supercell_ang": [[0.0, -11.334, 0.0], [-11.334, 0.0, 0.0], [0.0, 0.0, -11.334]], "atoms": ["Ca 0.00 0.00 0.00 → -0.74 -0.75 0.75", "As -2.88 0.00 0.00 → -3.04 0.12 -0.12", "As 0.00 0.00 2.88 → 0.12 0.12 3.04", "As 0.00 -2.88 0.00 → 0.12 -3.04 -0.12", "Ga -1.58 1.58 1.58 → -1.55 1.73 1.55", "Ga 1.58 -1.58 1.57 → 1.73 -1.55 1.54", "Ga -1.58 -1.58 -1.58 → -1.54 -1.55 -1.73", "Ga 1.58 1.58 -1.58 → 1.39 1.39 -1.39", "As 0.00 2.88 0.00 → -0.01 2.85 0.01", "As 0.00 0.00 -2.88 → -0.01 -0.01 -2.86", "As 2.89 0.00 0.00 → 2.86 -0.01 0.01"]}, "run_times": ["r²SCAN single point, in the DFT code, 2 runs (65 atoms): 26 to 28 s each on 16 vCPUs (AMD EPYC).", "HSE06 single point, in the DFT code, 2 runs (65 atoms): 175 to 342 s each on 16 vCPUs (AMD EPYC).", "RPA+ single point on r²SCAN's orbitals, in the DFT code, 2 runs (65 atoms): 1,862 to 2,002 s each on 32 vCPUs (AMD EPYC).", "RPA+ single point on HSE06's orbitals, in the DFT code, 2 runs (65 atoms): 2,463 to 2,480 s each on 32 vCPUs (AMD EPYC)."]}